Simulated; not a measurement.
{"formula": "CuTa4S8", "space_group": "P-1", "property": "orbital make-up of the electronic states", "method": {"name": "r²SCAN+rVV10, with Löwdin's projections of the states", "program": "our DFT code", "known_error": "In our tests on 61 crystals, our DFT code and VASP agreed within 0.05 eV on a centre and 1 point on a share nine times in ten, but another choice of orbitals often changes a share by 10 to 60% of itself, and typically moves a centre by 0.1 eV, or by 0.3 for an early metal's d and 0.7 for a metal's p."}, "notes": ["Our DFT code projects the states on free atoms' orbitals, made orthogonal by Löwdin's method, and our own script averages over energy, so counts and shares are approximate.", "A shell's centre is the mean energy of the middle 80% of its filled states, over all its element's atoms, and its marks are the means around their 10% and 90% points. Its count includes its share of the bonds, so a formally empty shell has one too.", "Energies are from the Fermi level, and states are counted down to −12 eV, or −17 for Ta 5d and S 3p. A shell may have gaps between its marks, so its centre is a mean and needn't be a level. Weight in a distant band can pull a mark far out, and the centre too.", "Densities of states are of both spins, and are converged to about 5%, except beside narrow peaks and in dips. Those at the Fermi level are averaged over about 0.1 eV, so beside a steep edge they take in its tail.", "The rest of the states lies in shells that aren't named, such as most elements' outer s, or in no orbital, as between the atoms. Most metals' empty p shells aren't projected on, so their neighbours' counts and shares take in part of that weight.", "These states are calculated without spin–orbit coupling, which would split Ta 5d."], "structure": {"cell": {"a": 5.771, "b": 6.672, "c": 12.645, "alpha": 97.56, "beta": 94.48, "gamma": 90}, "sites": [["Cu", "2i", 0.1706, 0.2591, 0.0362], ["Ta", "2i", 0.216, 0.3146, 0.2589], ["Ta", "2i", 0.2173, 0.8149, 0.2597], ["Ta", "2i", 0.3, 0.4394, 0.7408], ["Ta", "2i", 0.2999, 0.9312, 0.7409], ["S", "2i", 0.0999, 0.655, 0.6191], ["S", "2i", 0.1038, 0.1555, 0.6216], ["S", "2i", 0.1434, 0.2155, 0.8621], ["S", "2i", 0.1502, 0.7165, 0.8662], ["S", "2i", 0.3553, 0.027, 0.1309], ["S", "2i", 0.3553, 0.5384, 0.1309], ["S", "2i", 0.3944, 0.0963, 0.3837], ["S", "2i", 0.3944, 0.5951, 0.3836]], "relaxed_in": "r²SCAN+rVV10", "starting_structure": "a guess, made by putting other elements into another crystal's structure, and relaxing or resizing it with learned potentials"}, "values": {"filled_shells": {"Cu 3d": {"electrons_per_atom": 9.6, "centre_eV": -2.5, "lower_mark_eV": -4.6, "upper_mark_eV": -1.3}, "Ta 5d": {"electrons_per_atom": 3.9, "centre_eV": null, "lower_mark_eV": null, "upper_mark_eV": -0.3}, "S 3p": {"electrons_per_atom": 4.5, "centre_eV": -3.7, "lower_mark_eV": -6.0, "upper_mark_eV": -1.5}}, "states_at_the_fermi_level_per_eV_per_atom": 0.41, "mean_states_per_eV_per_atom_in_ranges_from_the_fermi_level": {"−1.5 to 0 eV": 0.48, "−0.3 to 0 eV": 0.6, "0 to 0.3 eV": 0.34, "0 to 1.5 eV": 0.15}, "shares_at_the_fermi_level_percent": {"Ta 5d": 71, "S 3p": 21, "Cu 3d": 3, "the rest": 6}, "states_at_the_fermi_level_per_eV_per_atom_of_its_element": {"Cu 3d": 0.13, "Ta 5d": 0.93, "S 3p": 0.14}}, "ground_state": {"method": "r²SCAN+rVV10", "program": "our DFT code", "energy_above_hull_meV_per_atom": 0, "magnetic_order": "none"}, "notes_on_the_results": {"notes": ["Part of Ta 5d lies far down, among the s bands, which pull its lower mark down to −9.8 eV, and can pull its centre too, which comes out at −3.33 eV, so neither is given as a value.", "Within 1.5 eV of the Fermi level the density of states, per eV and atom and averaged over about 0.1 eV, is highest (0.88) at −1.40 eV. Within 1.5 eV of the Fermi level it is lowest (0.015) at the upper end of that range."]}, "run_times": {"this_property": ["Our DFT code, r²SCAN+rVV10 single point with density of states (26 atoms, 108 k-points, 720-point k-mesh for the density of states): 4.0 min on 16 vCPUs (AMD EPYC)."]}}